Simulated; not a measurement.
{"material": "Pnma SrCaSn(001) on P6₃/mmc WSe₂(0001)", "family": "junctions of semiconductors and insulators", "design": {"substrate": "WSe2", "film": "SrCaSn", "fit": 1}, "method": "One abrupt interface between two stoichiometric slabs in vacuum, at 0 K, with the film strained to the substrate. Indices are on the axes of each space group's standard setting. Each crystal was relaxed beforehand in r²SCAN+rVV10 in VASP. The learned potential PET-MAD ranked its faces and endings, and with D3 chose the arrangement, and but for magnetic metals and some other magnets set the film's thinning and inner displacements and each slab's far face, which DFT holds as they are. r²SCAN+rVV10 in our DFT code (PAW, 480 eV, dipole correction) relaxed up to 6 Å on each side of the interface, and the same atoms of each slab alone, for up to three pairs of endings. The values are those of the pair with the highest work of separation less the cost of its two cuts, which is the potential's less what the bare slabs gain in DFT. Band edges are those of the unstrained bulk crystals in HSE06, plus any spin–orbit shift from r²SCAN in VASP, lined up by the atoms' potentials in each slab's middle, and followed to the interface along any field there.", "check_against_measurements": {"summary": "The valence offsets were compared with published measurements on 103 pairs, whatever face was measured, and the conduction offsets on 40, many of them derived from measured gaps. They were 0.91 and 0.93 eV off (root mean square). Half of the valence offsets were within 0.38 eV, but 19 missed by over 1 eV, and the worst by 3.9 eV. Sorted afterwards, those with a face that is said to be made neutral by a partly filled plane, or with a warning of a field, did no better than predicting no change, and those with a gap of over 6 eV were about 1.2 eV off. The work and the dipole are unchecked. About a fifth of the library was added after this comparison: most of its magnets, ordered alloys and semimetals, every crystal of over 24 atoms, and those with Pr, Nd or a noble gas.", "properties": {"valence offset": {"bar": "missed, with a mean error in a change of 0.92 eV, against a bar of 0.35 and 1.76 for predicting no change", "least_change_taken_as_resolved": "0.95 eV"}, "conduction offset": {"bar": "missed, with a mean error in a change of 0.70 eV, against a bar of 0.35 and 1.42 for predicting no change", "least_change_taken_as_resolved": "0.95 eV"}}}, "warnings": ["Nothing tests how far the two crystals would react in time, or whether this interface could be grown. Other faces, endings or oxygen contents can give very different values."], "caution": "Some of these results are doubtful; see the notes after them.", "substrate": {"formula": "WSe2", "space_group": "P6_3/mmc", "lattice_lengths_A": [3.299, 3.299, 13.083], "face": "(0001)", "cells_in_the_ending": 1, "outer_planes_before_relaxing": "Se, W at 1.7 Å", "on_the_relaxed_bare_face": "each element's outermost atom lies at a depth of 0.0 Å for Se and 1.7 Å for W", "hse06_gap_eV": 1.42, "r2scan_rvv10_gap_without_spin_orbit_coupling_eV": 1.12, "spin_orbit_coupling_included": true, "bare_ionisation_energy_eV": 5.12, "bare_electron_affinity_eV": 3.7}, "film": {"formula": "SrCaSn", "space_group": "Pnma", "lattice_lengths_A": [8.417, 5.141, 9.607], "face": "(001)", "cells_in_the_ending": 1, "outer_planes_before_relaxing": "Sr, Sn at 0.7 Å, Ca at 1.1 Å, Ca at 2.4 Å", "on_the_relaxed_bare_face": "each element's outermost atom lies at a depth of 0.0 Å for Sr, 0.7 Å for Sn and 0.9 Å for Ca", "note": "The lattice lengths are the unstrained crystal's, and the bare levels the strained film's.", "hse06_gap_eV": 0.62, "r2scan_rvv10_gap_without_spin_orbit_coupling_eV": 0.57, "spin_orbit_coupling_included": true, "bare_ionisation_energy_eV": 2.74, "bare_electron_affinity_eV": 2.12}, "fit": "2 cells of SrCaSn(001) on 9 of WSe₂(0001), with [110] along [11-20], in 84.8 Å² and 168 atoms; the film is strained by +1.8% and −3.7% in the plane and +1.3% along its normal", "values": {"valence_offset_eV": 1.04, "conduction_offset_eV": 0.24, "work_of_separation_J_per_m2": 0.58, "shortest_distance_across_A": 3.02, "interface_dipole_eV": -1.34, "alignment": "staggered (type II), with the lower conduction edge in WSe₂ and the higher valence edge in SrCaSn"}, "standard_errors": {}, "definitions": {"valence_offset_eV": "The film's valence edge less the substrate's.", "conduction_offset_eV": "The film's conduction edge less the substrate's.", "work_of_separation_J_per_m2": "The energy to part the interface into two relaxed slabs, with the film still strained.", "shortest_distance_across_A": "The shortest distance between an atom of the substrate and one of the film.", "interface_dipole_eV": "How far joining raises the film's levels against the substrate's, from where a common vacuum level puts them."}, "search": ["the learned potential PET-MAD, with D3's dispersion, relaxed 32 placings, and has a work of separation of 0.80 J/m² for this one", "WSe₂ ends, before relaxing and in one cell of its face, in Se, W at 1.7 Å", "SrCaSn ends, before relaxing and in one cell of its face, in Sr, Sn at 0.7 Å, Ca at 1.1 Å, Ca at 2.4 Å"], "other_endings": [], "bonding": "shortest distance across 3.02 Å (Sr–Se, the film's atom first); contacts within 1.17 times their covalent radii and 0.7 Å of both atoms' shortest: Sr–Se 7.1 per nm² at 3.02–3.44 Å, Ca–Se 2.4 per nm² at 3.32–3.33 Å", "structure": {"cell_A": [[9.898, 0.0, 0.0], [-4.949, 8.572, 0.0], [0.0, 0.0, 61.44]], "symbols": "Se W Se Se W Se Se W Se Se W Se Se W Se Se W Se Se W Se Se W Se Se W Se Se W Se Se W Se Se W Se Se W Se Se W Se Se W Se Se W Se Se W Se Se W Se Se W Se Se W Se Se W Se Se W Se Se W Se Se W Se Se W Se Se W Se Se W Se Se W Se Se W Se Se W Se Se W Se Se W Se Se W Se Se W Se Se W Se Se W Se Sr Sn Ca Ca Sn Sr Sr Sn Ca Ca Sn Sr Sr Sn Ca Ca Sn Sr Sr Sn Ca Ca Sn Sr Sr Sn Ca Ca Sn Sr Sr Sn Ca Ca Sn Sr Sr Sn Ca Ca Sn Sr Sr Sn Ca Ca Sn Sr Sr Sn Ca Ca Sn Sr Sr Sn Ca Ca Sn Sr", "substrate_atoms": 108, "positions_from_the_learned_potential_A": [[1.66, 0.95, 6.57], [0.0, 1.9, 8.24], [1.65, 0.95, 9.9], [-0.0, 1.9, 13.21], [1.65, 0.95, 14.88], [-0.0, 1.9, 16.55], [1.65, 0.95, 19.75], [-0.0, 1.9, 21.42], [1.65, 0.95, 23.09], [-0.01, 1.91, 26.4], [1.62, 0.94, 28.07], [-0.02, 1.9, 29.76], [0.01, 3.8, 6.57], [-1.65, 4.76, 8.24], [0.0, 3.8, 9.9], [-1.65, 4.76, 13.21], [-0.0, 3.81, 14.88], [-1.65, 4.76, 16.55], [-0.0, 3.81, 19.75], [-1.65, 4.76, 21.42], [-0.0, 3.81, 23.09], [-1.66, 4.76, 26.41], [-0.02, 3.81, 28.09], [-1.67, 4.76, 29.76], [-1.64, 6.66, 6.57], [-3.3, 7.61, 8.24], [-1.65, 6.66, 9.9], [-3.3, 7.62, 13.21], [-1.65, 6.67, 14.88], [-3.3, 7.62, 16.55], [-1.65, 6.67, 19.75], [-3.3, 7.62, 21.42], [-1.65, 6.67, 23.09], [-3.31, 7.62, 26.4], [-1.67, 6.65, 28.08], [-3.33, 7.61, 29.71], [4.96, 0.95, 6.57], [3.3, 1.9, 8.24], [4.95, 0.95, 9.9], [3.3, 1.9, 13.21], [4.95, 0.95, 14.88], [3.3, 1.9, 16.55], [4.95, 0.95, 19.75], [3.3, 1.9, 21.42], [4.95, 0.95, 23.09], [3.29, 1.89, 26.41], [4.96, 0.93, 28.07], [3.31, 1.88, 29.68], [3.31, 3.8, 6.57], [1.65, 4.76, 8.24], [3.3, 3.8, 9.9], [1.65, 4.76, 13.21], [3.3, 3.81, 14.88], [1.65, 4.76, 16.55], [3.3, 3.81, 19.75], [1.65, 4.76, 21.42], [3.3, 3.81, 23.09], [1.62, 4.75, 26.4], [3.28, 3.82, 28.06], [1.63, 4.76, 29.76], [1.66, 6.66, 6.57], [0.0, 7.61, 8.24], [1.65, 6.66, 9.9], [-0.0, 7.62, 13.21], [1.65, 6.67, 14.88], [-0.0, 7.62, 16.55], [1.65, 6.67, 19.75], [-0.0, 7.62, 21.42], [1.65, 6.67, 23.09], [-0.02, 7.61, 26.4], [1.62, 6.65, 28.06], [-0.02, 7.6, 29.74], [8.25, 0.95, 6.57], [6.6, 1.9, 8.24], [8.25, 0.95, 9.9], [6.6, 1.9, 13.21], [8.25, 0.95, 14.88], [6.6, 1.9, 16.55], [8.25, 0.95, 19.75], [6.6, 1.9, 21.42], [8.25, 0.95, 23.09], [6.59, 1.91, 26.4], [8.23, 0.96, 28.06], [6.59, 1.91, 29.74], [6.61, 3.8, 6.57], [4.95, 4.76, 8.24], [6.6, 3.8, 9.9], [4.95, 4.76, 13.21], [6.6, 3.81, 14.88], [4.95, 4.76, 16.55], [6.6, 3.81, 19.75], [4.95, 4.76, 21.42], [6.6, 3.81, 23.09], [4.94, 4.75, 26.4], [6.59, 3.81, 28.08], [4.93, 4.77, 29.71], [4.96, 6.66, 6.57], [3.3, 7.61, 8.24], [4.95, 6.66, 9.9], [3.3, 7.62, 13.21], [4.95, 6.67, 14.88], [3.3, 7.62, 16.55], [4.95, 6.67, 19.75], [3.3, 7.62, 21.42], [4.95, 6.67, 23.09], [3.27, 7.62, 26.39], [4.92, 6.67, 28.04], [3.25, 7.63, 29.7], [0.58, 0.57, 54.87], [0.1, 3.7, 54.16], [4.79, 1.0, 54.03], [7.99, 2.01, 52.53], [-2.26, 7.93, 52.22], [1.84, 2.7, 51.47], [5.56, 0.56, 50.15], [8.91, 1.48, 49.49], [-3.1, 8.41, 49.04], [0.91, 3.25, 47.69], [3.74, 1.61, 47.24], [7.12, 2.52, 46.62], [0.93, 0.38, 45.25], [0.03, 3.75, 44.62], [4.62, 1.1, 44.17], [8.04, 1.98, 42.82], [-2.23, 7.9, 42.37], [1.82, 2.71, 41.75], [5.54, 0.57, 40.38], [8.91, 1.48, 39.75], [-3.1, 8.41, 39.3], [0.91, 3.25, 37.96], [3.74, 1.61, 37.51], [7.11, 2.53, 36.76], [0.89, 0.39, 35.54], [0.06, 3.74, 34.79], [4.77, 1.01, 34.5], [7.91, 2.06, 32.68], [-2.25, 7.97, 33.05], [2.07, 2.6, 32.31], [3.06, 4.86, 54.87], [2.58, 7.99, 54.16], [-2.63, 5.28, 54.03], [0.56, 6.3, 52.53], [5.17, 3.64, 52.22], [4.32, 6.99, 51.47], [-1.87, 4.84, 50.15], [1.49, 5.76, 49.49], [4.32, 4.13, 49.04], [3.38, 7.53, 47.69], [6.22, 5.89, 47.24], [-0.3, 6.8, 46.62], [3.41, 4.66, 45.25], [2.51, 8.03, 44.62], [-2.81, 5.39, 44.17], [0.61, 6.27, 42.82], [5.2, 3.62, 42.37], [4.3, 6.99, 41.75], [-1.89, 4.85, 40.38], [1.49, 5.76, 39.75], [4.32, 4.13, 39.3], [3.38, 7.53, 37.96], [6.22, 5.89, 37.51], [-0.31, 6.8, 36.76], [3.39, 4.69, 35.54], [2.57, 7.99, 34.73], [-2.67, 5.32, 34.49], [0.44, 6.38, 32.65], [5.19, 3.6, 33.06], [4.72, 6.75, 32.21]], "relaxed_positions_A": [[1.66, 0.95, 6.57], [0.0, 1.9, 8.24], [1.65, 0.95, 9.9], [0.0, 1.9, 13.21], [1.65, 0.95, 14.88], [0.0, 1.9, 16.55], [1.65, 0.95, 19.75], [0.0, 1.9, 21.42], [1.65, 0.95, 23.09], [-0.01, 1.91, 26.36], [1.62, 0.93, 28.02], [-0.03, 1.9, 29.72], [0.01, 3.8, 6.57], [-1.65, 4.76, 8.24], [0.0, 3.8, 9.9], [-1.65, 4.76, 13.21], [0.0, 3.81, 14.88], [-1.65, 4.76, 16.55], [0.0, 3.81, 19.75], [-1.65, 4.76, 21.42], [0.0, 3.81, 23.09], [-1.67, 4.76, 26.38], [-0.02, 3.81, 28.04], [-1.67, 4.76, 29.74], [-1.64, 6.66, 6.57], [-3.3, 7.61, 8.24], [-1.65, 6.66, 9.9], [-3.3, 7.62, 13.21], [-1.65, 6.67, 14.88], [-3.3, 7.62, 16.55], [-1.65, 6.67, 19.75], [-3.3, 7.62, 21.42], [-1.65, 6.67, 23.09], [-3.31, 7.62, 26.34], [-1.68, 6.67, 28.05], [-3.32, 7.62, 29.71], [4.96, 0.95, 6.57], [3.3, 1.9, 8.24], [4.95, 0.95, 9.9], [3.3, 1.9, 13.21], [4.95, 0.95, 14.88], [3.3, 1.9, 16.55], [4.95, 0.95, 19.75], [3.3, 1.9, 21.42], [4.95, 0.95, 23.09], [3.3, 1.89, 26.38], [4.97, 0.93, 28.04], [3.31, 1.89, 29.66], [3.31, 3.8, 6.57], [1.65, 4.76, 8.24], [3.3, 3.8, 9.9], [1.65, 4.76, 13.21], [3.3, 3.81, 14.88], [1.65, 4.76, 16.55], [3.3, 3.81, 19.75], [1.65, 4.76, 21.42], [3.3, 3.81, 23.09], [1.62, 4.75, 26.36], [3.29, 3.83, 28.02], [1.63, 4.77, 29.72], [1.66, 6.66, 6.57], [0.0, 7.61, 8.24], [1.65, 6.66, 9.9], [0.0, 7.62, 13.21], [1.65, 6.67, 14.88], [0.0, 7.62, 16.55], [1.65, 6.67, 19.75], [0.0, 7.62, 21.42], [1.65, 6.67, 23.09], [-0.03, 7.61, 26.36], [1.61, 6.65, 28.01], [-0.02, 7.6, 29.73], [8.25, 0.95, 6.57], [6.6, 1.9, 8.24], [8.25, 0.95, 9.9], [6.6, 1.9, 13.21], [8.25, 0.95, 14.88], [6.6, 1.9, 16.55], [8.25, 0.95, 19.75], [6.6, 1.9, 21.42], [8.25, 0.95, 23.09], [6.58, 1.92, 26.36], [8.23, 0.97, 28.01], [6.59, 1.91, 29.73], [6.61, 3.8, 6.57], [4.95, 4.76, 8.24], [6.6, 3.8, 9.9], [4.95, 4.76, 13.21], [6.6, 3.81, 14.88], [4.95, 4.76, 16.55], [6.6, 3.81, 19.75], [4.95, 4.76, 21.42], [6.6, 3.81, 23.09], [4.94, 4.75, 26.34], [6.57, 3.81, 28.05], [4.92, 4.76, 29.7], [4.96, 6.66, 6.57], [3.3, 7.61, 8.24], [4.95, 6.66, 9.9], [3.3, 7.62, 13.21], [4.95, 6.67, 14.88], [3.3, 7.62, 16.55], [4.95, 6.67, 19.75], [3.3, 7.62, 21.42], [4.95, 6.67, 23.09], [3.27, 7.62, 26.35], [4.94, 6.66, 27.99], [3.26, 7.63, 29.65], [0.6, 0.57, 54.83], [0.12, 3.7, 54.12], [4.81, 0.99, 53.99], [8.0, 2.01, 52.49], [-2.24, 7.92, 52.18], [1.86, 2.7, 51.43], [5.57, 0.56, 50.11], [8.92, 1.48, 49.45], [-3.09, 8.41, 49.0], [0.92, 3.24, 47.65], [3.76, 1.6, 47.2], [7.14, 2.52, 46.58], [0.95, 0.37, 45.21], [0.05, 3.75, 44.58], [4.63, 1.1, 44.13], [8.05, 1.98, 42.78], [-2.21, 7.9, 42.33], [1.84, 2.7, 41.71], [5.55, 0.56, 40.34], [8.92, 1.48, 39.71], [-3.09, 8.41, 39.26], [0.92, 3.24, 37.92], [3.76, 1.6, 37.47], [7.13, 2.53, 36.8], [0.92, 0.37, 35.53], [0.06, 3.74, 34.77], [4.76, 1.03, 34.5], [7.89, 2.05, 32.79], [-2.22, 7.95, 32.95], [2.08, 2.57, 32.33], [3.07, 4.86, 54.83], [2.59, 7.98, 54.12], [-2.62, 5.28, 53.99], [0.58, 6.29, 52.49], [5.18, 3.64, 52.18], [4.33, 6.98, 51.43], [-1.85, 4.84, 50.11], [1.5, 5.76, 49.45], [4.34, 4.12, 49.0], [3.4, 7.53, 47.65], [6.23, 5.89, 47.2], [-0.29, 6.8, 46.58], [3.42, 4.66, 45.21], [2.52, 8.03, 44.58], [-2.79, 5.39, 44.13], [0.63, 6.27, 42.78], [5.21, 3.62, 42.33], [4.31, 6.99, 41.71], [-1.87, 4.85, 40.34], [1.5, 5.76, 39.71], [4.34, 4.12, 39.26], [3.4, 7.53, 37.92], [6.23, 5.89, 37.47], [-0.3, 6.79, 36.8], [3.41, 4.68, 35.53], [2.58, 8.0, 34.71], [-2.68, 5.32, 34.46], [0.49, 6.38, 32.79], [5.17, 3.61, 32.95], [4.72, 6.77, 32.22]], "largest_force_eV_per_A": 0.025}, "notes_on_the_results": {"warnings": ["Alone, the slab of SrCaSn has states deep in its gap, as a face that isn't fully reconstructed does. Its bare levels, the dipole and the work may therefore be far from a real surface's, and so may the line-up where the crystals hardly bond."]}, "run_times": ["structure search with the learned potential PET-MAD and D3 (168 atoms): 181 s on 16 vCPUs (AMD EPYC).", "r²SCAN+rVV10 potentials and edges of a bulk crystal in our DFT code, 2 runs (6 to 12 atoms): 6 to 11 s each on 16 vCPUs (AMD EPYC).", "HSE06 band edges of a bulk crystal in our DFT code, 2 runs (6 to 12 atoms): 14 to 15 s each on 16 vCPUs (AMD EPYC).", "r²SCAN+rVV10 relaxation of a slab in our DFT code, 3 runs (60 to 168 atoms): 46 to 860 s each on 16 vCPUs (AMD EPYC).", "r²SCAN+rVV10 single point of a slab in our DFT code (168 atoms): 384 s on 60 vCPUs (Intel Xeon).", "r²SCAN+rVV10 single point of a slab in our DFT code, 2 runs (60 to 108 atoms): 147 to 274 s each on 16 vCPUs (AMD EPYC, Intel Xeon)."]}